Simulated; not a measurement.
{"formula": "Ta11Nb5", "space_group": "Pm", "property": "plasma frequency and Fermi velocity", "method": {"name": "r²SCAN", "program": "The DFT code and BoltzTraP2 26.3.1", "known_error": "In our tests on 28 metals, its plasma frequencies missed the measured ones by 13% in the median and were mostly too high, most of all in the magnets Fe and FeSn, at 1.7 and 2.6 times the measured."}, "notes": ["BoltzTraP2 interpolated the bands from 1486 irreducible k-points. The sums over the Fermi surface are at 300 K, without spin–orbit coupling. The plasma frequency is Drude's, unscreened. All electrons are taken to have one mean free path λ, which isn't calculated. Correlations that make electrons heavier are left out."], "values": {"plasma_frequency_eV": 7.59, "rms_fermi_velocity_1e5_m_per_s": 5.56, "resistivity_times_mean_free_path_1e-16_ohm_m2": 5.01, "lowest_plasma_frequency_eV": 7.53, "highest_plasma_frequency_eV": 7.66, "resistivity_times_mean_free_path_along_best_axis_1e-16_ohm_m2": 4.95, "resistivity_times_mean_free_path_along_worst_axis_1e-16_ohm_m2": 5.08}, "structure": {"cell": {"a": 6.616, "b": 6.586, "c": 6.617, "beta": 90.02}, "sites": [["Ta", "1a", 0, 0, 0], ["Ta", "1a", 0.0001, 0, 0.4987], ["Ta", "1a", 0.4987, 0, 0.4986], ["Ta", "1b", 0.0001, 0.5, 0], ["Ta", "1b", 0.4986, 0.5, 0.0001], ["Ta", "2c", 0.2496, 0.2503, 0.749], ["Ta", "2c", 0.7491, 0.2503, 0.2496], ["Ta", "2c", 0.7491, 0.2502, 0.749], ["Nb", "1a", 0.4987, 0, 1.0001], ["Nb", "1b", 0.4986, 0.5, 0.4985], ["Nb", "1b", 1.0002, 0.5, 0.4986], ["Nb", "2c", 0.2498, 0.2504, 0.2497]], "relaxed_in": "r²SCAN", "starting_structure": "a guess, made by putting other elements into another crystal's structure, and relaxing or resizing it with learned potentials"}, "ground_state": {"method": "r²SCAN", "program": "dft", "energy_above_hull_meV_per_atom": 8, "magnetic_order": "none"}, "notes_on_the_results": {"notes": ["The plasma frequency is 7.66 eV along b, 7.58 at 6° from a and 7.53 at 6° from the normal to the ab plane, with a root mean square of 7.59. On their own k-mesh, these sums have 1.29 states per eV and atom at the Fermi level.", "The resistivity times λ is 4.95 × 10⁻¹⁶ Ω m² along b, 5.01 at 8° from a and 5.08 at 8° from the normal to the ab plane, with a harmonic mean of 5.01."]}, "run_times": {"this_property": ["r²SCAN single point with band energies, 8 runs (16 atoms, 150 k-points): from 25 s (bands at 78 k-points) to 1.7 min (bands at 743 k-points) on 16 vCPUs (AMD EPYC), summing to 8.0 min.", "BoltzTraP2, band interpolation and Boltzmann transport, 4 runs (16 atoms, 18 bands): from 10 s (200 irreducible k-points) to 22 s (1,486 irreducible k-points) on 4 vCPUs (AMD EPYC), summing to 54 s.", "Together these used 2.2 vCPU-hours."]}}